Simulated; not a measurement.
{"property": "segregation of a dopant, solute or vacancy to a planar fault", "host": "SiC", "host_structure": "4H", "fault": "stacking fault (4,1) on (0 0 0 1)", "guest": "S on a site of C, neutral", "series": ["Guests on sites of C at the stacking fault (4,1) on (0 0 0 1) in 4H-SiC"], "definition": "A segregation energy is that of the cell with the guest at a site, less that with it at the reference, 10.4 Å from the fault's middle. A negative one means that the fault binds the guest. The fault's numbers are Zhdanov's, counted towards the Si face. The record is for this charge alone, which needn't be the stable one. The perfect crystal has two unlike sites, and the reference is the lower, which is hexagonal. Far from the fault the cubic one lies 0.069 eV higher in r²SCAN, and that much of such a site's energy isn't the fault's doing.", "method": "r²SCAN in VASP 6.6.1, with plane waves and PAW, in a fixed periodic cell of 216 sites, in which the faults lie 23 Å apart and the guest 10.7 Å from its images. The learned potential PET-MAD, which knows no charge, relaxed 24 starts, with the guest or its neighbours pushed off each site. r²SCAN relaxed every atom, from each ideal site, and from six pushes of the guest or a neighbour, shaken and without symmetry. It took the PAW files C, Si and S, and our own optimiser moved the atoms. Any Bader charges are critic2's, on VASP's grid, and any moments are within the PAW spheres. The plane waves had a cutoff of 500 eV, with Gaussian smearing of 0.01 eV, and energies are taken to zero width. The k-mesh was 2×2×1, shifted off Γ. Each final structure was run with and without spin, unless it had closed shells and a gap of over 0.4 eV, and the lower state kept. HSE06 and PBEsol repeated the main sites as single points on r²SCAN's structures, at 500 and 500 eV. The structures were scaled by 1.001 for PBEsol, which brings the pure host to that functional's own volume. HSE06 began from r²SCAN's spin, at the one k-point (¼, ¼, ¼) and with a coarser grid for the orbitals, and its energies add r²SCAN's change from those to its own mesh and grid. There is no spin–orbit coupling, and no vibration or temperature. Neighbours are listed out to 2.30 Å, or to 1.22 times the nearest one's distance if that is more. The clean fault's and the perfect crystal's values are from smaller cells, with their own meshes and cutoffs.", "known_errors": "No segregation energy has been checked against a measurement. Wider or longer cells moved ten guests' energies by 0.003 eV (3%) on average, and at most by 0.019. A search with about three times the starts, and harder shakes, changed one of 32 cases drawn at random by over 0.01 eV: an interstitial H, by 0.08. None of those guests had a lone pair. Any checks and tests that are quoted were made in another program, our DFT code, on like cells. On 33 cases in semiconductors, the two programs' segregation energies differed on average by 0.005 eV (2%) in r²SCAN and 0.004 (2%) in HSE06, and at most by 0.04 of 1.5 eV.", "doubts": ["Some of these results are doubtful; see the notes after them."], "lowest_site_near_the_fault": {"height_ang": -2.83}, "sites": [{"height_ang": -0.32, "r2SCAN": {"without_the_guest": {"stacking": "cubic", "neighbours_ang": "3 Si at 1.883, 1 Si at 1.888"}, "neighbours_ang": "1 Si at 2.198, 1 Si at 2.209, 2 Si at 2.218", "move_off_the_site_ang": 0.02, "bader_charge_e": -1.6, "gap_on_a_mesh_that_misses_the_band_edges_eV": 0.11}}, {"height_ang": 2.19, "r2SCAN": {"without_the_guest": {"stacking": "cubic", "neighbours_ang": "4 Si at 1.886"}, "neighbours_ang": "3 Si at 2.190, 1 Si at 2.297", "move_off_the_site_ang": 0.05, "bader_charge_e": -1.6, "gap_on_a_mesh_that_misses_the_band_edges_eV": 0.15}}, {"height_ang": -2.83, "r2SCAN": {"without_the_guest": {"stacking": "cubic", "neighbours_ang": "3 Si at 1.883, 1 Si at 1.888"}, "neighbours_ang": "1 Si at 2.184, 1 Si at 2.213, 2 Si at 2.225", "move_off_the_site_ang": 0.02, "bader_charge_e": -1.6, "gap_on_a_mesh_that_misses_the_band_edges_eV": 0.09}}, {"height_ang": 4.72, "r2SCAN": {"without_the_guest": {"stacking": "hexagonal", "neighbours_ang": "3 Si at 1.884, 1 Si at 1.893"}, "neighbours_ang": "3 Si at 2.154, 1 Si at 2.503", "move_off_the_site_ang": 0.09, "bader_charge_e": -1.6, "gap_on_a_mesh_that_misses_the_band_edges_eV": 0.53}}, {"height_ang": 9.75, "r2SCAN": {"without_the_guest": {"stacking": "cubic", "neighbours_ang": "4 Si at 1.885"}, "neighbours_ang": "3 Si at 2.199, 1 Si at 2.204", "move_off_the_site_ang": 0.02, "bader_charge_e": -1.6, "gap_on_a_mesh_that_misses_the_band_edges_eV": 0.0}}, {"height_ang": -10.38, "role": "the reference", "stands_at_eV": 0.0, "r2SCAN": {"without_the_guest": {"stacking": "hexagonal", "neighbours_ang": "3 Si at 1.882, 1 Si at 1.893"}, "neighbours_ang": "3 Si at 2.161, 1 Si at 2.483", "move_off_the_site_ang": 0.07, "bader_charge_e": -1.6, "gap_on_a_mesh_that_misses_the_band_edges_eV": 0.34}}], "relaxation_volume_at_the_reference_from_the_cell's_pressure_r2SCAN_ang3": 11.2, "clean_fault_r2SCAN": {"energy_mJ_per_m2": 15.2, "expansion_along_the_normal_ang": -0.001, "volume_for_each_site_ang3": 10.31}, "perfect_crystal_r2SCAN": {"space_group": "P6_3mc (186)", "unstrained_cell_to_which_the_indices_refer": {"a_ang": 3.076, "b_ang": 3.076, "c_ang": 10.071, "alpha": 90.0, "beta": 90.0, "gamma": 120.0}, "bulk_modulus_at_fixed_shape_and_sites_GPa": 228, "unstrained_gap_on_its_own_denser_mesh_eV": 2.61}, "structures_r2SCAN": {"about": "The atoms are those nearest the guest, in Å from it, with z along the fault's normal.", "cell_ang": [[9.228, -5.328, 0.0], [0.0, 10.655, 0.0], [0.0, 0.0, 22.658]], "at_a_height_of_-0.32_ang": ["S 0.000 0.000 0.000", "Si 0.007 0.004 -2.198", "Si 1.808 1.044 0.722", "Si 0.011 -2.095 0.725", "Si -1.810 1.058 0.726", "C 0.008 -1.785 2.540", "C -1.541 0.900 2.540", "C -1.555 -2.687 -0.021", "C -3.104 -0.004 -0.021", "C 1.558 0.900 2.539", "C 1.573 -2.688 -0.021", "C -1.541 2.707 -0.021", "C 1.558 2.701 -0.019", "C 3.118 -0.002 -0.019", "C -1.551 -0.896 -2.559", "C 1.565 -0.896 -2.558", "C 0.007 1.803 -2.558"], "at_the_reference": ["S 0.000 0.000 0.000", "Si -0.001 -0.066 -2.160", "Si 1.747 -1.074 0.681", "Si -1.748 -1.074 0.681", "Si -0.001 2.341 0.830", "C 1.597 2.610 -0.068", "C -1.599 2.610 -0.069", "C 0.000 1.685 2.559", "C 1.555 -0.966 2.510", "C -1.557 -0.966 2.510", "C 3.112 -0.072 -0.033", "C -3.114 -0.072 -0.033", "C -0.001 1.727 -2.594", "C -1.558 -2.754 -0.033", "C 1.556 -2.755 -0.033", "C 1.555 -0.961 -2.587", "C -1.556 -0.961 -2.587"]}, "notes_on_the_results": {"doubts": ["At some sites the cell has almost no gap, so a level is partly filled, and the guest needn't have the cell's charge.", "The lowest form found isn't the same at every site, so a lower one may have been missed at some.", "The guest or a neighbour lies off its site at the reference, and some sites have another form or direction, which feels its images differently. In five such cases, our DFT code's r²SCAN energies in a cell with twice the sites differed by 0.01 to 0.04 eV (2 to 28%) at the main site, and by up to 0.09 eV at others."]}, "run_times": ["r²SCAN relaxation of the perfect crystal, in VASP (8 atoms): 614 s on 16 vCPUs (AMD EPYC).", "r²SCAN relaxation of a fault, with single points of it and of the perfect crystal, in VASP (18 atoms): 239 s on 32 vCPUs (AMD EPYC).", "a search of a guest's sites and forms on the learned potential PET-MAD (216 atoms): 114 s on 16 vCPUs (AMD EPYC).", "r²SCAN runs of the wide cell without a guest, in VASP, 2 runs (216 atoms): 340 to 3,154 s each on 32 vCPUs (AMD EPYC, Intel Xeon).", "r²SCAN relaxation and single point of a guest at one site, in VASP, 42 runs (216 atoms): 2,319 to 7,820 s each on 32 vCPUs (AMD EPYC, Intel Xeon).", "HSE06 single points on r²SCAN's structures, in VASP, 4 runs (216 atoms): 1,211 to 1,444 s each on 32 vCPUs (AMD EPYC).", "PBEsol search for the perfect crystal's volume, in VASP (8 atoms): 41 s on 16 vCPUs (AMD EPYC).", "PBEsol single points on r²SCAN's structures, in VASP, 4 runs (216 atoms): 712 to 1,141 s each on 32 vCPUs (AMD EPYC)."]}